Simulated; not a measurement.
{"property": "local vibrational modes of a defect", "host": "monoclinic ZrO₂", "formula": "ZrO2", "defect": "Ta on a site of Zr paired with an interstitial H", "symbol": "Ta_Zr–H_i", "charge": "0", "space_group_of_the_host": "P2_1/c", "series": ["Local modes of an interstitial H paired with another defect, in monoclinic ZrO₂", "Local modes of Ta_Zr–H_i in monoclinic ZrO₂, by charge", "Local modes of Ta_Zr–H_i(0) across hosts"], "method": "Every value is calculated by DFT, and not measured, in the plane-wave PAW program VASP 6.6.1, and is in the meta-GGA r²SCAN unless it's under another method's name. The cell has 72 sites, on the lattice of r²SCAN in our DFT code, with one mean-value k-point, a cutoff of 500 eV and the PAW files H_GW, O_GW_new, Ta_sv_GW and Zr_sv_GW. Each run began with a rough one in PBEsol. The form and spin that it starts from were the lowest at this charge in HSE06, in a search of many sites, shapes and spins in our DFT code, on an earlier build, in which this charge is stable for some Fermi levels. That leaves out states whose carrier spreads into the host's bands. Such a search misses a lower form in about 4% of cases. r²SCAN relaxed that start, and moved the light atom (H#1) by ±0.02 Å along three axes. The other force constants began as the perfect supercell's in r²SCAN, with guessed springs for new bonds. Those that a local mode needs were then calculated, by further moves along it, until at least 95% of it lay along calculated moves. That analysis is by our own code. To compare methods, the screened hybrid HSE06 and the GGAs PBEsol and RPBE were each set to relax the defect in that cell, and to move it there along the highest of those modes, up to three (only the highest of a degenerate set), allowing for a small change in their shape. All keep that one lattice. Each method's own would change its values. There is no dispersion term, spin–orbit coupling, temperature or zero-point expansion of the lattice.", "lab_check": "For modes of H, r²SCAN passed a check against 43 measured lines, mostly stretches, in Si, Ge, III–V and II–VI compounds and oxides. Taking the anharmonic fundamental where one is given, it was 3.3% off on average and 12% at worst, and its changes between defects in one host were 15% off, with the right sign in all 61 that were over 3%. Ten of those stretches have only a harmonic value, which was 5% too high on average. With the same anharmonic shifts, HSE06 was about 4% off (mostly too high), PBEsol 6% (mostly too low) and RPBE 3%. Over both H and heavier atoms, 45 isotope shifts were 4.6% off. Most of the measured lines were read in abstracts, reviews and tables, and no mode in a gap of the host's bands was among them.", "known_error": "In 95 defects in oxides, nitrides and other crystals with wide gaps, a cell of about twice this size changed local modes by 0.5% on average and 2.6% at most, but for one that relaxed otherwise. A 2×2×2 k-mesh changed those of about 120 defects by 0.2% on average and 3% at most. Harder PAW files at 950 eV changed 115 defects' modes by 0.5% on average and 7% at most. Moving every atom changed three defects' by at most 0.2%. A mode near a band's edge can count as local in one cell and not in another, and one can be missed if it's weakly localised, above all in a gap, or if it lies mostly on a displaced neighbour. Under 1,000 cm⁻¹ HSE06's values, which come from its forces, are now and then rough. ", "definitions": "A local mode here lies outside the perfect crystal's phonon bands (over 1% above their top, or in a gap and 2.5% clear of them), and has at least 30% of its kinetic energy on the light atoms and their neighbours. The defect's other atoms may have modes of their own, which are given apart, and only where they were calculated and lie over 2% above the bands. The point group is that of the atoms within about 3 Å of the defect, to 0.05 Å. Modes that it makes degenerate are given as one, at their mean, since the cell's shape and its k-points can split them, and can lower the point group too. Wavenumbers are harmonic unless they're called anharmonic, and are for each element's commonest isotope. Whether a mode shows in infrared absorption or Raman scattering isn't calculated. A light atom's force constants and own wavenumbers are with every other atom held, along its three principal axes, and aren't lines of a spectrum. Its quartiles are those of the wavenumbers among which its kinetic energy along that axis is shared once all atoms move. Inside the host's bands these are rough, since they rest mostly on the perfect crystal's force constants, and are no sharp lines. A small v is a vacancy.", "structure_in_r²SCAN": {"shape": "One H lies between the sites, with 1 Ta at 1.75 Å, 6 O at 2.14 to 2.47 Å and 1 Zr at 2.33 Å. One Ta lies on a 7-fold site of Zr, with 1 H at 1.75 Å and 7 O at 1.96 to 2.30 Å. Those two atoms are 1.75 Å apart.", "point_group": "C1", "atoms_Å": {"H#1": "0.000 0.000 0.000", "Ta#2": "0.724 -0.035 -1.590", "O#3": "-0.266 -1.748 -1.202", "O#4": "1.520 1.470 -0.345", "Zr#5": "0.329 -2.131 0.882", "O#6": "2.000 -1.086 -0.085"}, "largest_force_left_eV/Å": 0.009}, "electrons_in_r²SCAN": {"net_spin_μB": 0, "least_gap_within_one_spin_at_the_k_point_eV": 3.27, "energies_of_other_net_spins_above_it_unrelaxed_eV": {"2 μB": 3.25}}, "top_of_the_host's_phonon_bands_in_r²SCAN": "806 cm⁻¹, from the force constants of a perfect cell of 144 sites. Those lack the long-range field of the longest longitudinal optical waves, which may lie higher, or in a gap. Without that field a gap among the optical bands can also close, and a mode in it then isn't listed.", "local_modes": [{"r²SCAN_wavenumber_cm⁻¹": 1883, "degeneracy": 1, "lies": "134% above the host's phonon bands", "motion": "It mainly stretches Ta#2–H#1.", "shares_of_its_kinetic_energy": {"H#1": 0.99}, "moves_for_a_longest_of_1": {"H#1": "-0.49 0.05 0.87"}, "changes_of_bonds_with_those_moves": {"H#1–Ta#2": 1.0, "H#1–O#3": 0.47, "H#1–O#4": 0.45, "H#1–Zr#5": -0.22}, "isotopes_in_r²SCAN": [{"change": "D in place of H at H#1", "wavenumber_cm⁻¹": 1339, "shift_cm⁻¹": -544.1, "ratio_of_H's_to_D's": 1.406}], "by_method_cm⁻¹": {"r²SCAN": 1883, "HSE06": 1909, "PBEsol": 1730, "RPBE": 1791}, "methods'_range_as_%_of_their_mean": 9.8}, {"r²SCAN_wavenumber_cm⁻¹": 1257, "degeneracy": 1, "lies": "56% above the host's phonon bands", "shares_of_its_kinetic_energy": {"H#1": 0.95, "O#3": 0.03}, "moves_for_a_longest_of_1": {"H#1": "0.39 0.90 0.17"}, "changes_of_bonds_with_those_moves": {"H#1–O#3": 0.93, "H#1–O#4": -0.91, "H#1–Zr#5": 0.71}, "isotopes_in_r²SCAN": [{"change": "D in place of H at H#1", "wavenumber_cm⁻¹": 915, "shift_cm⁻¹": -342.1, "ratio_of_H's_to_D's": 1.374}], "by_method_cm⁻¹": {"r²SCAN": 1257, "HSE06": 1263, "PBEsol": 1208, "RPBE": 1222}, "methods'_range_as_%_of_their_mean": 4.4}, {"r²SCAN_wavenumber_cm⁻¹": 1014, "degeneracy": 1, "lies": "26% above the host's phonon bands", "shares_of_its_kinetic_energy": {"H#1": 0.9, "O#6": 0.06}, "moves_for_a_longest_of_1": {"H#1": "-0.79 0.42 -0.45", "O#6": "0.05 -0.03 -0.02"}, "changes_of_bonds_with_those_moves": {"H#1–O#4": 0.21, "H#1–Zr#5": 0.67}, "isotopes_in_r²SCAN": [{"change": "D in place of H at H#1", "no_value": "It then mixes with other modes, or no longer counts as local."}, {"change": "¹⁸O in place of ¹⁶O at O#6", "wavenumber_cm⁻¹": 1011, "shift_cm⁻¹": -3.3}], "by_method_cm⁻¹": {"r²SCAN": 1014, "HSE06": 1013, "PBEsol": 964, "RPBE": 999}, "methods'_range_as_%_of_their_mean": 5.0}], "light_atoms_in_r²SCAN": [{"atom": "H#1", "neighbours_Å": {"Ta#2": 1.748, "O#3": 2.138, "O#4": 2.143, "Zr#5": 2.33}, "principal_axes": [{"axis": "-0.49 0.05 0.87", "force_constant_eV/Å²": 13.0, "own_wavenumber_cm⁻¹": 1874, "quartiles_cm⁻¹": [1880, 1880, 1880]}, {"axis": "0.40 0.90 0.17", "force_constant_eV/Å²": 5.61, "own_wavenumber_cm⁻¹": 1231, "quartiles_cm⁻¹": [1260, 1260, 1260]}, {"axis": "-0.78 0.43 -0.46", "force_constant_eV/Å²": 3.49, "own_wavenumber_cm⁻¹": 970, "quartiles_cm⁻¹": [1010, 1010, 1010]}], "harmonic_zero_point_energy_saved_by_D_meV": 73}], "bonds_by_method_Å": {"H#1–Ta#2": {"r²SCAN": 1.748, "HSE06": 1.737, "PBEsol": 1.786, "RPBE": 1.774}}, "host_crystal": {"primitive_cell_Å": ["5.1534 0.0000 -0.0098", "0.0000 5.2249 0.0000", "-0.8617 0.0000 5.2606"], "supercell_matrices": {"72 sites": [[-1, 1, 1], [-1, -1, 1], [1, 0, 2]]}}, "run_times": ["r²SCAN relaxation, force constants and local modes, in VASP, in the small cell (73 atoms): 1,550 s on 16 vCPUs (AMD EPYC).", "HSE06 relaxation and displacements, in VASP, in the small cell (73 atoms): 3,533 s on 32 vCPUs (AMD EPYC).", "PBEsol relaxation and displacements, in VASP, in the small cell (73 atoms): 589 s on 16 vCPUs (AMD EPYC).", "RPBE relaxation and displacements, in VASP, in the small cell (73 atoms): 567 s on 16 vCPUs (Intel Xeon).", "r²SCAN single point at another spin, in VASP, in the small cell (73 atoms): 222 s on 16 vCPUs (AMD EPYC)."]}